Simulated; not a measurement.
{"series": "OH replaced by X (13.1 per nm², or 1 for each (1×1) cell of the unreconstructed face), on hydroxylated MgO(111), with 13.1 bridging OH per nm²", "what_changes": "the halogen X", "about": "These values are gathered from the members' own records, and the series may have further members that aren't given here. A pair of members is compared in the methods that have both. The methods disagree on it if two put it in opposite orders, each by more than any stated margin, and it's otherwise too close to tell if one is within that margin. Signs are counted likewise. A percentage is null where the mean size is within the margin. Agreement between methods doesn't show that they're right.", "quantities": [{"quantity": "the mean energy of OH(surface) + HX(g) → X(surface) + H₂O(g), in eV", "methods_and_checks": ["r²SCAN+rVV10, on the lowest structures that a search on learned potentials and DFT's relaxations found. A mean or a change counts from the starting surface. RPBE, rev-vdW-DF2 and HSE06 are single points on the r²SCAN+rVV10 structures and lattice, and of those only rev-vdW-DF2 has dispersion. The cell keeps the untreated lattice, so a modified layer can be strained. Energies have no zero-point, thermal or spin–orbit terms, and none is a barrier. These values haven't been checked against measurements."], "members": [{"member": "F", "note": "The added atoms lie on the surface, and break none of its back bonds.", "r²SCAN+rVV10": -0.68, "RPBE": -0.77, "rev-vdW-DF2": -0.66, "HSE06": -0.7}, {"member": "Cl", "note": "Back bonds broken in the cell, besides those of the atoms that were exchanged: 8. Added atoms that lie beneath a neighbour: 3. Atoms other than H, N, O, S and halogens that lie over 1.2 Å from the starting places that they best match: 4 Mg (up to 4.5 Å; 3 lifted by over 1.5 Å, and at most 4.1). New bonds among the surface's own atoms: 2 Mg–O. New bonds to the starting surface's terminal groups aren't counted, though those can take part.", "r²SCAN+rVV10": 0.35, "RPBE": 0.14, "rev-vdW-DF2": 0.28, "HSE06": 0.26}, {"member": "Br", "note": "Back bonds broken in the cell, besides those of the atoms that were exchanged: 12. Added atoms that lie beneath a neighbour: 3. Atoms other than H, N, O, S and halogens that lie over 1.2 Å from the starting places that they best match: 6 Mg (up to 5.1 Å; 3 lifted by over 1.5 Å, and at most 5.0). New bonds among the surface's own atoms: 3 Mg–O. New bonds to the starting surface's terminal groups aren't counted, though those can take part.", "r²SCAN+rVV10": 0.39, "RPBE": 0.18, "rev-vdW-DF2": 0.33, "HSE06": 0.31}], "agreement": {"margin": 0.03, "all methods": {"on_each_member's_sign": {"agree": 3, "disagree": 0}, "on_each_pair's_order": {"agree": 3, "disagree": 0}}, "RPBE against r²SCAN+rVV10": {"on_each_member's_sign": {"agree": 3, "disagree": 0}, "on_each_pair's_order": {"agree": 3, "disagree": 0}, "mean_difference": -0.17, "mean_absolute_difference_as_percent_of_the_mean_size": 35.9, "mean_absolute_difference_in_changes_between_members_as_percent_of_their_mean_size": 11.2}, "rev-vdW-DF2 against r²SCAN+rVV10": {"on_each_member's_sign": {"agree": 3, "disagree": 0}, "on_each_pair's_order": {"agree": 3, "disagree": 0}, "mean_difference": -0.0367, "mean_absolute_difference_as_percent_of_the_mean_size": 10.6, "mean_absolute_difference_in_changes_between_members_as_percent_of_their_mean_size": 8.4}, "HSE06 against r²SCAN+rVV10": {"on_each_member's_sign": {"agree": 3, "disagree": 0}, "on_each_pair's_order": {"agree": 3, "disagree": 0}, "mean_difference": -0.0633, "mean_absolute_difference_as_percent_of_the_mean_size": 13.4, "mean_absolute_difference_in_changes_between_members_as_percent_of_their_mean_size": 6.5}}}, {"quantity": "the rise of the vacuum level over the slab's inside, in eV", "methods_and_checks": [{"for": ["F"], "about": "r²SCAN+rVV10, on the lowest structures that a search on learned potentials and DFT's relaxations found. A mean or a change counts from the starting surface. RPBE, rev-vdW-DF2 and HSE06 are single points on the r²SCAN+rVV10 structures and lattice, and of those only rev-vdW-DF2 has dispersion. The cell keeps the untreated lattice, so a modified layer can be strained. Energies have no zero-point, thermal or spin–orbit terms, and none is a barrier. These values haven't been checked against measurements."}, {"for": ["Cl", "Br"], "about": "r²SCAN+rVV10, on the lowest structures that a search on learned potentials and DFT's relaxations found. A mean or a change counts from the starting surface. RPBE, rev-vdW-DF2 and HSE06 are single points on the r²SCAN+rVV10 structures and lattice, and of those only rev-vdW-DF2 has dispersion. The cell keeps the untreated lattice, so a modified layer can be strained. Energies have no zero-point, thermal or spin–orbit terms, and none is a barrier. These values haven't been checked against measurements. A rebuilt layer's shift of levels depends on the structure that its search ended in, which all the methods share. In 76 such layers a second search moved it by a mean 22% (0.24 eV) in r²SCAN+rVV10, and by up to 2 eV, with a change of sign. It moved 78 plain overlayers' shifts by a mean 4%, and seven of those by 0.05 to 0.5 eV."}], "members": [{"member": "F", "r²SCAN+rVV10": 4.26, "RPBE": 4.06, "rev-vdW-DF2": 4.12, "HSE06": 4.4}, {"member": "Cl", "r²SCAN+rVV10": 4.25, "RPBE": 4.08, "rev-vdW-DF2": 4.1, "HSE06": 4.33}, {"member": "Br", "r²SCAN+rVV10": 3.87, "RPBE": 3.7, "rev-vdW-DF2": 3.73, "HSE06": 3.93}], "agreement": {"margin": 0.03, "all methods": {"on_each_member's_sign": {"agree": 3, "disagree": 0}, "on_each_pair's_order": {"agree": 2, "disagree": 0, "too_close_to_tell": 1}}, "RPBE against r²SCAN+rVV10": {"on_each_member's_sign": {"agree": 3, "disagree": 0}, "on_each_pair's_order": {"agree": 2, "disagree": 0, "too_close_to_tell": 1}, "mean_difference": -0.18, "mean_absolute_difference_as_percent_of_the_mean_size": 4.4, "mean_absolute_difference_in_changes_between_members_as_percent_of_their_mean_size": 7.7}, "rev-vdW-DF2 against r²SCAN+rVV10": {"on_each_member's_sign": {"agree": 3, "disagree": 0}, "on_each_pair's_order": {"agree": 2, "disagree": 0, "too_close_to_tell": 1}, "mean_difference": -0.143, "mean_absolute_difference_as_percent_of_the_mean_size": 3.5, "mean_absolute_difference_in_changes_between_members_as_percent_of_their_mean_size": 2.6}, "HSE06 against r²SCAN+rVV10": {"on_each_member's_sign": {"agree": 3, "disagree": 0}, "on_each_pair's_order": {"agree": 2, "disagree": 0, "too_close_to_tell": 1}, "mean_difference": 0.0933, "mean_absolute_difference_as_percent_of_the_mean_size": 2.3, "mean_absolute_difference_in_changes_between_members_as_percent_of_their_mean_size": 20.5}}}, {"quantity": "the energy to take off MgX₂(g), in eV", "methods_and_checks": ["r²SCAN+rVV10. Each value is one local removal from the lowest structure that a search found, with ligands from within 5 Å. What stays behind was only relaxed, so a value is an upper bound, and can jump by several eV between members with the atom that was within reach and how well its hole heals. All the methods share those structures, so their agreement doesn't make such a jump a trend in etching. None has been checked against a measurement. RPBE, rev-vdW-DF2 and HSE06 are single points on the r²SCAN+rVV10 structures and lattice, and of those only rev-vdW-DF2 has dispersion. The cell keeps the untreated lattice, so a modified layer can be strained. Energies have no zero-point, thermal or spin–orbit terms, and none is a barrier."], "members": [{"member": "F", "note": "Bonds cut: 3 Mg–O and 5 Mg–F. It had 2 of its 2 ligands already.", "r²SCAN+rVV10": 7.11, "RPBE": 5.07, "rev-vdW-DF2": 6.26, "HSE06": 6.22}, {"member": "Cl", "note": "Bonds cut: 4 Mg–Cl. It had 2 of its 2 ligands already.", "r²SCAN+rVV10": 3.13, "RPBE": 2.04, "rev-vdW-DF2": 2.82, "HSE06": 2.58}, {"member": "Br", "note": "Bonds cut: 4 Mg–Br. It had 2 of its 2 ligands already.", "r²SCAN+rVV10": 2.66, "RPBE": 1.24, "rev-vdW-DF2": 2.31, "HSE06": 1.97}], "agreement": {"margin": 0.03, "all methods": {"on_each_member's_sign": {"agree": 3, "disagree": 0}, "on_each_pair's_order": {"agree": 3, "disagree": 0}}, "RPBE against r²SCAN+rVV10": {"on_each_member's_sign": {"agree": 3, "disagree": 0}, "on_each_pair's_order": {"agree": 3, "disagree": 0}, "mean_difference": -1.52, "mean_absolute_difference_as_percent_of_the_mean_size": 35.3, "mean_absolute_difference_in_changes_between_members_as_percent_of_their_mean_size": 21.3}, "rev-vdW-DF2 against r²SCAN+rVV10": {"on_each_member's_sign": {"agree": 3, "disagree": 0}, "on_each_pair's_order": {"agree": 3, "disagree": 0}, "mean_difference": -0.503, "mean_absolute_difference_as_percent_of_the_mean_size": 11.7, "mean_absolute_difference_in_changes_between_members_as_percent_of_their_mean_size": 12.1}, "HSE06 against r²SCAN+rVV10": {"on_each_member's_sign": {"agree": 3, "disagree": 0}, "on_each_pair's_order": {"agree": 3, "disagree": 0}, "mean_difference": -0.71, "mean_absolute_difference_as_percent_of_the_mean_size": 16.5, "mean_absolute_difference_in_changes_between_members_as_percent_of_their_mean_size": 7.6}}}]}